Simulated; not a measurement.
{"formula": "La4Sn2As", "space_group": "I-42d", "property": "Bader charges", "method": {"name": "r²SCAN, with Bader's analysis of the density", "program": "our DFT code", "known_error": "In our tests on over 100 crystals, our DFT code's and VASP's mean charges of an element differed by 0.01 e in the median, and by about 0.3 e at most, in perchlorates, where our DFT code's match a calculation with all the electrons."}, "notes": ["A Bader charge is not an oxidation state: in a salt it's usually smaller, and in an alloy it also counts how the atoms share the space.", "Our own script averages the atoms' charges, and gives any maximum of the density on a bond between two like atoms of a non-metal or metalloid to those atoms.", "Electrons between the atoms, as in an electride, count as an atom's unless the density has a maximum there.", "The values leave out spin–orbit coupling."], "caution": "The crystal's structure or ground state is in some doubt; see the notes after the results.", "structure": {"cell": {"a": 9.613, "c": 9.744}, "sites": [["La", "16e", 0.0695, 0.1906, 0.3021], ["Sn", "8d", 0.3795, 0.25, 0.125], ["As", "4a", 0, 0, 0]], "relaxed_in": "r²SCAN", "starting_structure": "a guess, made by putting other elements into a structure that a learned potential had relaxed, and scaling its cell"}, "values": {"mean_charges_e": {"La": 1.36, "Sn": -1.83, "As": -1.78}, "mean_basin_volumes_Å3": {"La": 25.9, "Sn": 42.6, "As": 36.2}}, "ground_state": {"method": "r²SCAN", "program": "our DFT code", "energy_above_hull_meV_per_atom": 44, "magnetic_order": "ferromagnetic", "kind_of_order_is_decided_in_this_method": false}, "notes_on_the_results": {"notes": ["The remaining notes are on the crystal's structure and ground state.", "The magnetic order is undecided, since the lowest states are too close to rank with confidence. DFT often gives a metal weak moments that the real one lacks, so this one's may not be real."]}, "run_times": {"this_property": ["Our DFT code, r²SCAN single point with Bader charges (14 atoms, 192 k-points, spin-polarised): 54 s on 16 vCPUs (AMD EPYC)."]}}